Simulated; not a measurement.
{"material": "P4₃2₁2 Y₂Ge₂O₇(100) on I4/mcm TlInTe₂(110)", "family": "junctions of semiconductors and insulators", "design": {"substrate": "TlInTe2", "film": "Y2Ge2O7", "fit": 1}, "method": "One abrupt interface between two stoichiometric slabs in vacuum, at 0 K, with the film strained to the substrate. Indices are on the axes of each space group's standard setting. Each crystal was relaxed beforehand in r²SCAN+rVV10 in VASP. The learned potential PET-MAD ranked its faces and endings, and with D3 chose the arrangement, and but for magnetic metals and some other magnets set the film's thinning and inner displacements and each slab's far face, which DFT holds as they are. r²SCAN+rVV10 in our DFT code (PAW, 480 eV, dipole correction) relaxed up to 6 Å on each side of the interface, and the same atoms of each slab alone, for up to three pairs of endings. The values are those of the pair with the highest work of separation less the cost of its two cuts, which is the potential's less what the bare slabs gain in DFT. That pair's bare film is then compared, by its shape, with a table, made once beforehand, of the substrates that this library's calculations relaxed for the same cut of its face. Here the most like of them lies clearly above the lowest in a cell that tiles this one, of those with no more paired anions. So the film is also started from that lowest slab, strained to fit, and relaxed and run in the same way as the search's. It ends 0.24 J/m² lower, so the work of separation, the film's bare levels and the dipole are that film's. The field that carries the film's band edges to the interface in the joined cell is still fitted with the search's own film. Band edges are those of the unstrained bulk crystals in HSE06, plus any spin–orbit shift, lined up by the atoms' potentials in each slab's middle, and followed to the interface along any field there. The spin–orbit shifts of TlInTe₂ are HSE06's own, on that build. They're how far the whole zone's edges move, against the mean potential, when the coupling is turned on. The spin–orbit shifts of Y₂Ge₂O₇ are from r²SCAN in VASP.", "check_against_measurements": {"summary": "The valence offsets were compared with published measurements on 103 pairs, whatever face was measured, and the conduction offsets on 40, many of them derived from measured gaps. They were 0.91 and 0.93 eV off (root mean square). Half of the valence offsets were within 0.38 eV, but 19 missed by over 1 eV, and the worst by 3.9 eV. Sorted afterwards, those with a face that is said to be made neutral by a partly filled plane, or with a warning of a field, did no better than predicting no change, and those with a gap of over 6 eV were about 1.2 eV off. The work and the dipole are unchecked. About a fifth of the library was added after this comparison: most of its magnets, ordered alloys and semimetals, every crystal of over 24 atoms, and those with Pr, Nd or a noble gas.", "properties": {"valence offset": {"bar": "missed, with a mean error in a change of 0.92 eV, against a bar of 0.35 and 1.76 for predicting no change", "least_change_taken_as_resolved": "0.95 eV"}, "conduction offset": {"bar": "missed, with a mean error in a change of 0.70 eV, against a bar of 0.35 and 1.42 for predicting no change", "least_change_taken_as_resolved": "0.95 eV"}}}, "warnings": ["Only those faces of Y₂Ge₂O₇ that have small cells were tried, so it may have one of lower energy.", "Nothing tests how far the two crystals would react in time, or whether this interface could be grown. Other faces, endings or oxygen contents can give very different values."], "caution": "Some of these results are doubtful; see the notes after them.", "substrate": {"formula": "TlInTe2", "space_group": "I4/mcm", "lattice_lengths_A": [8.534, 8.534, 7.23], "face": "(110)", "cells_in_the_ending": 1, "outer_planes_before_relaxing": "Tl, Te at 0.8 Å (the cut goes through a plane of Tl₂, and leaves it partly filled, with Tl)", "on_the_relaxed_bare_face": "each element's outermost atom lies at a depth of 0.0 Å for Tl, 0.4 Å for Te and 2.6 Å for In", "hse06_gap_eV": 0.84, "r2scan_rvv10_gap_without_spin_orbit_coupling_eV": 0.71, "spin_orbit_coupling_included": true, "bare_ionisation_energy_eV": 4.48, "bare_electron_affinity_eV": 3.64}, "film": {"formula": "Y2Ge2O7", "space_group": "P4_32_12", "lattice_lengths_A": [6.799, 6.799, 12.379], "face": "(100)", "cells_in_the_ending": 1, "outer_planes_before_relaxing": "O₂, O at 1.0 Å, Y₂GeO at 1.3 Å, GeO₂ at 1.8 Å (the cut goes through a plane of Y₂GeO₄, and leaves it partly filled, with O₂)", "on_the_relaxed_bare_face": "each element's outermost atom lies at a depth of 0.0 Å for O, 0.6 Å for Y and 1.0 Å for Ge", "note": "The lattice lengths are the unstrained crystal's, and the bare levels the strained film's.", "hse06_gap_eV": 5.83, "r2scan_rvv10_gap_without_spin_orbit_coupling_eV": 4.65, "spin_orbit_coupling_included": true, "bare_ionisation_energy_eV": 7.95, "bare_electron_affinity_eV": 2.12}, "fit": "1 cell of Y₂Ge₂O₇(100) on 2 of TlInTe₂(110), with [010] along [1-1-1], in 87.3 Å² and 196 atoms; the film is strained by +4.1% and −0.4% in the plane and −1.0% along its normal", "values": {"valence_offset_eV": -3.79, "conduction_offset_eV": 1.2, "work_of_separation_J_per_m2": 0.53, "shortest_distance_across_A": 2.19, "interface_dipole_eV": -0.32, "alignment": "straddling (type I), with the lower conduction edge in TlInTe₂ and the higher valence edge in TlInTe₂"}, "standard_errors": {}, "definitions": {"valence_offset_eV": "The film's valence edge less the substrate's.", "conduction_offset_eV": "The film's conduction edge less the substrate's.", "work_of_separation_J_per_m2": "The energy to part the interface into two relaxed slabs, with the film still strained.", "shortest_distance_across_A": "The shortest distance between an atom of the substrate and one of the film.", "interface_dipole_eV": "How far joining raises the film's levels against the substrate's, from where a common vacuum level puts them."}, "search": ["the learned potential PET-MAD, with D3's dispersion, relaxed 32 placings, and has a work of separation of 0.78 J/m² for this one, against its own bare slabs", "TlInTe₂ ends, before relaxing and in one cell of its face, in Tl, Te at 0.8 Å (the cut goes through a plane of Tl₂, and leaves it partly filled, with Tl)", "Y₂Ge₂O₇ ends, before relaxing and in one cell of its face, in O₂, O at 1.0 Å, Y₂GeO at 1.3 Å, GeO₂ at 1.8 Å (the cut goes through a plane of Y₂GeO₄, and leaves it partly filled, with O₂)", "Y₂Ge₂O₇ is chiral, and the search may have laid it in either hand"], "other_endings": [], "bonding": "shortest distance across 2.19 Å (O–In, the film's atom first); contacts within 1.17 times their covalent radii and 0.7 Å of both atoms' shortest: O–In 1.1 per nm² at 2.19 Å, Y–Te 3.4 per nm² at 3.06–3.36 Å", "structure": {"cell_A": [[7.035, 0.0, 0.0], [0.396, 12.405, 0.0], [0.0, 0.0, 60.48]], "symbols": "Tl Te In In Te Te Te Tl Tl Te In In Te Te Te Tl Tl Te In In Te Te Te Tl Tl Te In In Te Te Te Tl Tl Te In In Te Te Te Tl Tl Te In In Te Te Te Tl Tl Te In In Te Te Te Tl Tl Te In In Te Te Te Tl O O O Ge Y O Y Ge O O O O O O Ge Y O Y Ge O O O O O O Ge Y O Y Ge O O O O O O Ge Y O Y Ge O O O O O O Ge Y O Y Ge O O O O O O Ge Y O Y Ge O O O O O O Ge Y O Y Ge O O O O O O Ge Y O Y Ge O O O O O O Ge Y O Y Ge O O O O O O Ge Y O Y Ge O O O O O O Ge Y O Y Ge O O O O O O Ge Y O Y Ge O O O", "substrate_atoms": 64, "positions_from_the_learned_potential_A": [[2.79, 4.55, 7.83], [4.48, 1.54, 8.21], [3.48, 0.05, 10.38], [5.4, 3.06, 10.39], [4.44, 5.72, 10.42], [1.13, 3.58, 10.46], [4.44, 1.54, 12.57], [0.93, 1.55, 13.46], [2.79, 4.65, 13.46], [6.3, 4.65, 14.3], [5.38, 3.1, 16.48], [3.52, 0.0, 16.48], [2.58, 2.67, 16.48], [6.31, 0.43, 16.48], [6.3, 4.65, 18.65], [2.79, 4.65, 19.5], [0.93, 1.55, 19.5], [4.45, 1.55, 20.34], [3.52, -0.0, 22.51], [5.38, 3.1, 22.51], [4.44, 5.77, 22.51], [1.14, 3.53, 22.51], [4.45, 1.55, 24.69], [0.93, 1.55, 25.53], [2.79, 4.65, 25.53], [6.09, 4.49, 26.91], [5.08, 3.16, 29.52], [3.62, 0.16, 28.1], [2.47, 2.68, 28.37], [6.29, 0.69, 28.59], [0.14, 4.5, 31.07], [1.69, 1.62, 31.19], [6.5, 10.75, 7.83], [1.16, 7.74, 8.21], [7.19, 6.26, 10.38], [2.08, 9.26, 10.39], [1.12, 11.92, 10.42], [4.84, 9.79, 10.46], [1.12, 7.75, 12.57], [4.64, 7.75, 13.46], [6.5, 10.85, 13.46], [2.98, 10.85, 14.3], [2.06, 9.3, 16.48], [0.2, 6.2, 16.48], [6.29, 8.87, 16.48], [2.99, 6.63, 16.48], [2.98, 10.85, 18.65], [6.5, 10.85, 19.5], [4.64, 7.75, 19.5], [1.13, 7.75, 20.34], [0.2, 6.2, 22.51], [2.06, 9.3, 22.51], [1.12, 11.97, 22.51], [4.85, 9.74, 22.51], [1.13, 7.75, 24.69], [4.64, 7.75, 25.53], [6.5, 10.85, 25.53], [3.01, 10.84, 26.17], [2.09, 9.24, 28.3], [0.35, 6.18, 28.65], [6.38, 8.85, 28.53], [3.1, 6.67, 28.51], [2.9, 11.0, 30.32], [6.09, 11.04, 31.1], [1.88, 0.8, 52.65], [0.66, 5.09, 52.32], [6.68, 2.46, 51.42], [0.53, 0.95, 51.54], [3.56, 0.44, 51.33], [6.46, 12.36, 51.6], [6.48, 10.4, 50.66], [0.33, 4.08, 51.05], [1.49, 10.33, 50.8], [4.19, 10.79, 50.64], [0.63, 7.44, 50.44], [1.64, 0.69, 50.13], [6.05, 4.62, 49.81], [1.59, 3.75, 49.8], [2.79, 10.19, 49.7], [3.78, 3.91, 49.39], [3.49, 6.08, 49.63], [5.83, 6.84, 49.36], [2.0, 7.05, 49.44], [4.24, 1.52, 49.42], [5.9, 9.06, 49.02], [2.9, 8.56, 49.02], [6.33, 11.59, 48.51], [2.66, 11.12, 48.21], [0.99, 6.31, 48.1], [5.38, 0.9, 48.14], [2.06, 0.95, 48.01], [6.91, 1.73, 47.97], [0.27, 4.01, 47.86], [6.07, 10.03, 47.61], [5.02, 3.86, 47.51], [2.46, 3.27, 47.41], [5.49, 6.95, 47.19], [4.2, 0.82, 46.86], [0.34, 9.46, 46.54], [4.81, 10.1, 46.45], [3.76, 3.83, 46.33], [2.56, 10.21, 46.16], [2.75, 7.96, 46.03], [0.56, 7.14, 46.01], [4.26, 7.07, 45.95], [1.65, 0.14, 45.91], [0.34, 4.9, 45.74], [3.56, 5.46, 45.64], [6.96, 2.36, 44.96], [3.79, 2.91, 44.85], [5.38, 7.68, 44.71], [0.52, 0.72, 44.64], [3.84, 0.66, 44.61], [6.41, 12.26, 44.59], [6.09, 10.01, 44.44], [0.26, 3.96, 44.27], [1.31, 10.18, 44.15], [3.9, 10.74, 44.05], [0.85, 7.02, 43.83], [1.76, 0.77, 43.41], [6.0, 4.56, 43.17], [1.53, 3.92, 43.08], [2.59, 10.19, 42.96], [3.78, 3.81, 42.79], [3.59, 6.05, 42.66], [5.79, 6.87, 42.64], [2.09, 6.95, 42.58], [4.3, 1.47, 42.54], [6.0, 9.12, 42.37], [2.78, 8.56, 42.27], [6.42, 11.65, 41.59], [2.55, 11.11, 41.49], [0.96, 6.33, 41.34], [5.43, 0.9, 41.28], [2.11, 0.95, 41.24], [6.96, 1.76, 41.23], [0.25, 4.01, 41.07], [6.09, 10.05, 40.91], [5.04, 3.84, 40.78], [2.44, 3.27, 40.68], [5.49, 7.0, 40.46], [4.19, 0.85, 40.04], [0.34, 9.46, 39.81], [4.81, 10.1, 39.72], [3.76, 3.83, 39.6], [2.56, 10.21, 39.43], [2.75, 7.96, 39.3], [0.56, 7.14, 39.27], [4.26, 7.07, 39.22], [1.65, 0.14, 39.18], [0.34, 4.9, 39.01], [3.56, 5.46, 38.91], [6.96, 2.36, 38.23], [3.79, 2.91, 38.12], [5.38, 7.68, 37.97], [0.52, 0.72, 37.91], [3.84, 0.66, 37.87], [6.41, 12.26, 37.86], [6.09, 10.01, 37.71], [0.26, 3.96, 37.54], [1.3, 10.17, 37.44], [3.9, 10.73, 37.27], [0.86, 7.01, 37.04], [1.77, 0.8, 36.69], [6.01, 4.55, 36.43], [1.51, 3.88, 36.32], [2.54, 10.22, 36.24], [3.8, 3.82, 36.04], [3.51, 6.07, 35.89], [5.75, 6.86, 35.9], [2.01, 6.95, 35.74], [4.33, 1.51, 35.81], [6.07, 9.05, 35.71], [2.62, 8.63, 35.37], [6.45, 11.63, 34.94], [2.44, 11.19, 34.79], [0.84, 6.3, 34.51], [5.42, 0.85, 34.51], [2.23, 0.98, 34.56], [6.98, 1.71, 34.38], [0.26, 3.96, 34.38], [6.15, 10.03, 34.26], [5.08, 3.78, 34.04], [2.48, 3.22, 33.89], [5.32, 6.86, 33.75], [4.14, 0.68, 33.36], [0.44, 9.38, 33.27], [4.76, 9.9, 33.29], [3.87, 3.67, 32.78], [2.68, 9.75, 33.12], [2.61, 7.7, 32.46], [7.2, 7.29, 32.52], [4.17, 6.86, 32.36], [3.49, 5.25, 32.13], [4.05, 2.68, 31.37], [5.38, 7.45, 31.27]], "relaxed_positions_A": [[2.79, 4.55, 7.83], [4.48, 1.54, 8.21], [3.48, 0.05, 10.38], [5.4, 3.06, 10.39], [4.44, 5.72, 10.42], [1.13, 3.58, 10.46], [4.44, 1.54, 12.57], [0.93, 1.55, 13.46], [2.79, 4.65, 13.46], [6.3, 4.65, 14.3], [5.38, 3.1, 16.48], [3.52, 0.0, 16.48], [2.58, 2.67, 16.48], [6.31, 0.43, 16.48], [6.3, 4.65, 18.65], [2.79, 4.65, 19.5], [0.93, 1.55, 19.5], [4.45, 1.55, 20.34], [3.52, 0.0, 22.51], [5.38, 3.1, 22.51], [4.44, 5.77, 22.51], [1.14, 3.53, 22.51], [4.45, 1.55, 24.69], [0.93, 1.55, 25.53], [2.79, 4.65, 25.53], [6.07, 4.49, 26.91], [5.07, 3.18, 29.5], [3.6, 0.15, 28.11], [2.45, 2.68, 28.39], [6.28, 0.69, 28.56], [0.14, 4.49, 31.05], [1.69, 1.6, 31.18], [6.5, 10.75, 7.83], [1.16, 7.74, 8.21], [7.19, 6.26, 10.38], [2.08, 9.26, 10.39], [1.12, 11.92, 10.42], [4.84, 9.79, 10.46], [1.12, 7.75, 12.57], [4.64, 7.75, 13.46], [6.5, 10.85, 13.46], [2.98, 10.85, 14.3], [2.06, 9.3, 16.48], [0.2, 6.2, 16.48], [6.29, 8.87, 16.48], [2.99, 6.63, 16.48], [2.98, 10.85, 18.65], [6.5, 10.85, 19.5], [4.64, 7.75, 19.5], [1.13, 7.75, 20.34], [0.2, 6.2, 22.51], [2.06, 9.3, 22.51], [1.12, 11.97, 22.51], [4.85, 9.74, 22.51], [1.13, 7.75, 24.69], [4.64, 7.75, 25.53], [6.5, 10.85, 25.53], [3.02, 10.85, 26.14], [2.12, 9.22, 28.26], [0.33, 6.2, 28.64], [6.42, 8.88, 28.6], [3.09, 6.63, 28.52], [2.96, 10.95, 30.31], [6.12, 11.2, 31.16], [1.89, 0.79, 52.63], [0.66, 5.09, 52.3], [6.69, 2.46, 51.4], [0.54, 0.94, 51.53], [3.57, 0.44, 51.32], [6.47, 12.35, 51.59], [6.49, 10.4, 50.65], [0.34, 4.07, 51.04], [1.5, 10.33, 50.79], [4.2, 10.78, 50.62], [0.64, 7.44, 50.42], [1.65, 0.68, 50.12], [6.05, 4.61, 49.8], [1.59, 3.75, 49.79], [2.8, 10.18, 49.69], [3.78, 3.9, 49.38], [3.49, 6.08, 49.62], [5.84, 6.84, 49.34], [2.0, 7.05, 49.42], [4.25, 1.52, 49.41], [5.91, 9.05, 49.01], [2.9, 8.55, 49.01], [6.34, 11.58, 48.5], [2.67, 11.12, 48.19], [1.0, 6.31, 48.09], [5.39, 0.9, 48.13], [2.07, 0.95, 48.0], [6.91, 1.72, 47.95], [0.28, 4.0, 47.85], [6.07, 10.03, 47.59], [5.03, 3.86, 47.5], [2.47, 3.27, 47.4], [5.49, 6.94, 47.18], [4.21, 0.81, 46.85], [0.35, 9.45, 46.52], [4.82, 10.09, 46.44], [3.76, 3.82, 46.31], [2.57, 10.2, 46.15], [2.76, 7.96, 46.01], [0.57, 7.14, 45.99], [4.26, 7.06, 45.94], [1.65, 0.13, 45.89], [0.35, 4.9, 45.73], [3.57, 5.45, 45.63], [6.97, 2.36, 44.95], [3.8, 2.9, 44.84], [5.39, 7.68, 44.69], [0.52, 0.71, 44.63], [3.84, 0.65, 44.59], [6.42, 12.26, 44.57], [6.1, 10.0, 44.43], [0.26, 3.96, 44.26], [1.31, 10.17, 44.14], [3.91, 10.74, 44.04], [0.86, 7.01, 43.81], [1.77, 0.76, 43.4], [6.01, 4.55, 43.16], [1.54, 3.92, 43.07], [2.6, 10.18, 42.95], [3.79, 3.81, 42.78], [3.6, 6.05, 42.65], [5.79, 6.87, 42.63], [2.09, 6.95, 42.57], [4.31, 1.47, 42.53], [6.0, 9.11, 42.36], [2.78, 8.56, 42.26], [6.43, 11.65, 41.57], [2.56, 11.1, 41.47], [0.97, 6.33, 41.33], [5.44, 0.89, 41.26], [2.12, 0.95, 41.23], [6.97, 1.75, 41.22], [0.26, 4.0, 41.06], [6.1, 10.05, 40.89], [5.04, 3.84, 40.77], [2.45, 3.27, 40.67], [5.5, 7.0, 40.45], [4.2, 0.84, 40.03], [0.35, 9.45, 39.79], [4.82, 10.09, 39.7], [3.76, 3.82, 39.58], [2.57, 10.2, 39.42], [2.76, 7.96, 39.28], [0.57, 7.14, 39.26], [4.26, 7.06, 39.21], [1.65, 0.13, 39.16], [0.35, 4.9, 38.99], [3.57, 5.45, 38.9], [6.97, 2.36, 38.21], [3.8, 2.9, 38.11], [5.39, 7.68, 37.96], [0.52, 0.71, 37.9], [3.84, 0.65, 37.86], [6.42, 12.26, 37.84], [6.1, 10.0, 37.7], [0.26, 3.96, 37.53], [1.31, 10.17, 37.44], [3.9, 10.72, 37.28], [0.86, 7.01, 37.04], [1.78, 0.8, 36.68], [6.01, 4.54, 36.43], [1.52, 3.88, 36.31], [2.55, 10.21, 36.23], [3.8, 3.82, 36.02], [3.51, 6.06, 35.89], [5.75, 6.84, 35.89], [2.01, 6.94, 35.73], [4.34, 1.5, 35.82], [6.07, 9.04, 35.71], [2.63, 8.62, 35.38], [6.44, 11.62, 34.96], [2.45, 11.18, 34.79], [0.84, 6.3, 34.52], [5.42, 0.84, 34.51], [2.23, 0.98, 34.54], [6.98, 1.7, 34.37], [0.26, 3.95, 34.36], [6.16, 10.02, 34.27], [5.08, 3.77, 34.04], [2.49, 3.21, 33.9], [5.32, 6.85, 33.75], [4.14, 0.68, 33.37], [0.45, 9.37, 33.29], [4.77, 9.9, 33.29], [3.87, 3.66, 32.78], [2.69, 9.74, 33.11], [2.62, 7.7, 32.47], [7.2, 7.3, 32.5], [4.17, 6.85, 32.35], [3.49, 5.24, 32.15], [4.04, 2.67, 31.36], [5.39, 7.43, 31.26]], "largest_force_eV_per_A": 0.075}, "notes_on_the_results": {"warnings": ["TlInTe₂'s bare levels, and so the dipole, are those of its partly filled plane, and may be far from a real surface's. So may the line-up, where the crystals hardly bond.", "In the slab of Y₂Ge₂O₇, the elements' potentials have shifted from the bulk's by amounts that differ by 0.29 eV, and their mean places its edges.", "Alone, the slab of Y₂Ge₂O₇ has states deep in its gap, as a face that isn't fully reconstructed does. Its bare levels, the dipole and the work may therefore be far from a real surface's, and so may the line-up where the crystals hardly bond.", "The joined cell has rearranged, moving an atom of Tl in TlInTe₂ by 3.8 Å, and another search could end elsewhere.", "Alone, the slab of Y₂Ge₂O₇ has rearranged, moving an atom of O by 3.0 Å. Its bare levels are that slab's, and the work is measured against it.", "The joined cell is the search's own, and wasn't started again from the lower bare film, so it may not be the lowest. A lower one would have a higher work, and could have another line-up and dipole.", "The comparison with measurements had each search's own bare slabs and joined cell, so it doesn't test a work that is found this way.", "The comparison with measurements had no search of the whole zone, and took every spin–orbit shift from r²SCAN, so it doesn't test how the edges of TlInTe₂ are found here."]}, "run_times": ["structure search with the learned potential PET-MAD and D3 (196 atoms): 912 s on 16 vCPUs (AMD EPYC).", "r²SCAN+rVV10 potentials and edges of a bulk crystal in our DFT code, 2 runs (8 to 44 atoms): 8 to 14 s each on 16 vCPUs (AMD EPYC, Intel Xeon).", "HSE06 band edges of a bulk crystal in our DFT code (8 atoms): 12 s on 16 vCPUs (AMD EPYC).", "HSE06 band edges of a bulk crystal in our DFT code (44 atoms): 17 s on 60 vCPUs (AMD EPYC).", "r²SCAN+rVV10 relaxation of a slab in our DFT code, 3 runs (64 to 196 atoms): 51 to 524 s each on 16 vCPUs (AMD EPYC).", "r²SCAN+rVV10 single point of a slab in our DFT code, 3 runs (64 to 196 atoms): 78 to 349 s each on 16 vCPUs (AMD EPYC).", "r²SCAN+rVV10 relaxation of the film that starts from the table's slab in our DFT code (132 atoms): 185 s on 16 vCPUs (Intel Xeon).", "r²SCAN+rVV10 single point of the film that starts from the table's slab in our DFT code (132 atoms): 256 s on 16 vCPUs (Intel Xeon).", "HSE06 band edges of TlInTe₂, at listed points and over the zone, in our DFT code (8 atoms): 14 s on 16 vCPUs (Intel Xeon).", "HSE06 band edges of TlInTe₂ over the zone, without and with spin–orbit coupling, each started from r²SCAN, in our DFT code (8 atoms): 104 s on 16 vCPUs (Intel Xeon).", "HSE06 band edges of Y₂Ge₂O₇, at listed points and over the zone, in our DFT code (44 atoms): 32 s on 16 vCPUs (AMD EPYC)."]}